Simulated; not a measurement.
{"material": "Fm-3m CaS(100) on Pm-3m UO₃(100)", "family": "junctions of semiconductors and insulators", "design": {"substrate": "UO3", "film": "CaS", "fit": 1}, "method": "One abrupt interface between two stoichiometric slabs in vacuum, at 0 K, with the film strained to the substrate. Indices are on the axes of each space group's standard setting. Each crystal was relaxed beforehand in r²SCAN+rVV10 in VASP. The learned potential PET-MAD ranked its faces and endings, and with D3 chose the arrangement, and but for magnetic metals and some other magnets set the film's thinning and inner displacements and each slab's far face, which DFT holds as they are. r²SCAN+rVV10 in our DFT code (PAW, 480 eV, dipole correction) relaxed up to 6 Å on each side of the interface, and the same atoms of each slab alone, for up to three pairs of endings. The values are those of the pair with the highest work of separation less the cost of its two cuts, which is the potential's less what the bare slabs gain in DFT. Band edges are those of the unstrained bulk crystals in HSE06, plus any spin–orbit shift from r²SCAN in VASP, lined up by the atoms' potentials in each slab's middle, and followed to the interface along any field there.", "check_against_measurements": {"summary": "The valence offsets were compared with published measurements on 103 pairs, whatever face was measured, and the conduction offsets on 40, many of them derived from measured gaps. They were 0.91 and 0.93 eV off (root mean square). Half of the valence offsets were within 0.38 eV, but 19 missed by over 1 eV, and the worst by 3.9 eV. Sorted afterwards, those with a face that is said to be made neutral by a partly filled plane, or with a warning of a field, did no better than predicting no change, and those with a gap of over 6 eV were about 1.2 eV off. The work and the dipole are unchecked. About a fifth of the library was added after this comparison: most of its magnets, ordered alloys and semimetals, every crystal of over 24 atoms, and those with Pr, Nd or a noble gas.", "properties": {"valence offset": {"bar": "missed, with a mean error in a change of 0.92 eV, against a bar of 0.35 and 1.76 for predicting no change", "least_change_taken_as_resolved": "0.95 eV"}, "conduction offset": {"bar": "missed, with a mean error in a change of 0.70 eV, against a bar of 0.35 and 1.42 for predicting no change", "least_change_taken_as_resolved": "0.95 eV"}}}, "known_limit": "Our DFT code often warns that a k-mesh, which is shifted off Γ, lacks the crystal's symmetry. For 107 bulk crystals with that warning, the HSE06 gaps were within 0.1 eV of VASP's. Its effect on the slabs is untested.", "warnings": ["Nothing tests how far the two crystals would react in time, or whether this interface could be grown. Other faces, endings or oxygen contents can give very different values."], "caution": "Some of these results are doubtful; see the notes after them.", "substrate": {"formula": "UO3", "space_group": "Pm-3m", "lattice_lengths_A": [4.131, 4.131, 4.131], "face": "(100)", "cells_in_the_ending": 2, "outer_planes_before_relaxing": "O, U₂O₄ at 2.1 Å", "on_the_relaxed_bare_face": "each element's outermost atom lies at a depth of 0.0 Å for O and 1.8 Å for U", "hse06_gap_eV": 2.34, "r2scan_rvv10_gap_without_spin_orbit_coupling_eV": 1.84, "spin_orbit_coupling_included": true, "bare_ionisation_energy_eV": 7.31, "bare_electron_affinity_eV": 4.97}, "film": {"formula": "CaS", "space_group": "Fm-3m", "lattice_lengths_A": [5.684, 5.684, 5.684], "face": "(100)", "cells_in_the_ending": 1, "outer_planes_before_relaxing": "CaS, CaS at 2.8 Å", "on_the_relaxed_bare_face": "each element's outermost atom lies at a depth of 0.0 Å for S and 0.1 Å for Ca", "note": "The lattice lengths are the unstrained crystal's, and the bare levels the strained film's.", "hse06_gap_eV": 3.4, "r2scan_rvv10_gap_without_spin_orbit_coupling_eV": 2.75, "spin_orbit_coupling_included": false, "bare_ionisation_energy_eV": 5.47, "bare_electron_affinity_eV": 2.08}, "fit": "2 cells of CaS(100) on 2 of UO₃(100), with [010] along [011], in 34.1 Å² and 68 atoms; the film is strained by +2.8% and +2.8% in the plane and −0.8% along its normal", "values": {"valence_offset_eV": 0.51, "conduction_offset_eV": 1.57, "work_of_separation_J_per_m2": 0.82, "shortest_distance_across_A": 2.39, "interface_dipole_eV": -1.32, "alignment": "staggered (type II), with the lower conduction edge in UO₃ and the higher valence edge in CaS"}, "standard_errors": {}, "definitions": {"valence_offset_eV": "The film's valence edge less the substrate's.", "conduction_offset_eV": "The film's conduction edge less the substrate's.", "work_of_separation_J_per_m2": "The energy to part the interface into two relaxed slabs, with the film still strained.", "shortest_distance_across_A": "The shortest distance between an atom of the substrate and one of the film.", "interface_dipole_eV": "How far joining raises the film's levels against the substrate's, from where a common vacuum level puts them."}, "search": ["the learned potential PET-MAD, with D3's dispersion, relaxed 32 placings, and has a work of separation of 0.78 J/m² for this one", "UO₃(100) is made neutral by a partly filled outer plane, and ends, before relaxing and in 2 cells of its face, in O, U₂O₄ at 2.1 Å", "CaS ends, before relaxing and in one cell of its face, in CaS, CaS at 2.8 Å"], "other_endings": [], "bonding": "shortest distance across 2.39 Å (Ca–O, the film's atom first); contacts within 1.17 times their covalent radii and 0.7 Å of both atoms' shortest: Ca–O 11.7 per nm² at 2.39–2.68 Å, S–U 5.9 per nm² at 2.67–2.85 Å", "structure": {"cell_A": [[4.131, 4.131, 0.0], [-4.131, 4.131, 0.0], [0.0, 0.0, 51.84]], "symbols": "O U O O U O O O O U O O U O O O O U O O U O O O O U O O U O O O O U O O U O O O Ca S Ca S Ca S Ca S Ca S Ca S Ca S Ca S Ca S Ca S Ca S Ca S Ca S Ca S", "substrate_atoms": 40, "positions_from_the_learned_potential_A": [[-4.09, 4.11, 6.82], [4.09, 4.11, 8.6], [1.88, 4.49, 8.54], [-0.43, 6.02, 8.59], [-0.04, 4.11, 8.68], [-1.96, 3.72, 8.69], [0.35, 2.19, 8.63], [4.05, 4.11, 10.5], [0.03, 4.15, 10.86], [0.0, 0.0, 12.8], [2.07, 4.13, 12.8], [0.0, 6.2, 12.8], [0.0, 4.13, 12.8], [-2.07, 4.13, 12.8], [0.0, 2.07, 12.8], [0.0, 0.0, 14.87], [0.0, 4.13, 14.87], [0.0, 0.0, 16.93], [2.07, 4.13, 16.93], [0.0, 6.2, 16.93], [0.0, 4.13, 16.93], [-2.07, 4.13, 16.93], [0.0, 2.07, 16.93], [0.0, 0.0, 19.0], [0.0, 4.13, 19.0], [0.0, 0.0, 21.06], [2.07, 4.13, 21.06], [0.0, 6.2, 21.06], [0.0, 4.13, 21.06], [-2.07, 4.13, 21.06], [0.0, 2.07, 21.06], [-3.87, 4.07, 23.07], [-0.5, 4.24, 23.33], [3.87, 3.95, 25.1], [2.15, 3.57, 24.45], [0.18, 5.95, 25.62], [-0.12, 3.93, 25.17], [-2.63, 4.37, 25.61], [-0.64, 1.95, 25.15], [0.91, 3.64, 26.73], [1.09, 5.91, 44.94], [3.16, 3.85, 45.02], [3.16, 3.85, 42.21], [1.09, 5.92, 42.18], [1.09, 5.92, 39.38], [3.16, 3.85, 39.38], [3.16, 3.85, 36.56], [1.09, 5.92, 36.56], [1.09, 5.92, 33.74], [3.16, 3.85, 33.74], [3.2, 3.86, 30.86], [1.08, 5.87, 30.93], [1.03, 5.78, 27.93], [3.35, 3.89, 28.05], [1.09, 1.78, 44.94], [-0.97, 3.85, 45.02], [-0.97, 3.85, 42.21], [1.09, 1.78, 42.18], [1.09, 1.79, 39.38], [-0.97, 3.85, 39.38], [-0.97, 3.85, 36.56], [1.09, 1.79, 36.56], [1.09, 1.79, 33.74], [-0.97, 3.85, 33.74], [-1.0, 3.84, 30.94], [1.1, 1.83, 30.96], [1.1, 1.81, 28.11], [-1.26, 3.82, 28.31]], "relaxed_positions_A": [[-4.09, 4.11, 6.82], [4.09, 4.11, 8.6], [1.88, 4.49, 8.54], [-0.43, 6.02, 8.59], [-0.04, 4.11, 8.68], [-1.96, 3.72, 8.69], [0.35, 2.19, 8.63], [4.05, 4.11, 10.5], [0.03, 4.15, 10.86], [0.0, 0.0, 12.8], [2.07, 4.13, 12.8], [0.0, 6.2, 12.8], [0.0, 4.13, 12.8], [-2.07, 4.13, 12.8], [0.0, 2.07, 12.8], [0.0, 0.0, 14.87], [0.0, 4.13, 14.87], [0.0, 0.0, 16.93], [2.07, 4.13, 16.93], [0.0, 6.2, 16.93], [0.0, 4.13, 16.93], [-2.07, 4.13, 16.93], [0.0, 2.07, 16.93], [0.0, 0.0, 19.0], [0.0, 4.13, 19.0], [0.0, 0.0, 21.06], [2.07, 4.13, 21.06], [0.0, 6.2, 21.06], [0.0, 4.13, 21.06], [-2.07, 4.13, 21.06], [0.0, 2.07, 21.06], [-3.98, 4.34, 23.09], [-0.17, 3.91, 23.17], [3.45, 3.51, 24.83], [2.63, 2.5, 23.58], [-0.19, 5.55, 25.59], [-0.64, 3.58, 25.14], [-2.67, 3.93, 25.42], [-1.08, 1.51, 25.29], [1.29, 3.23, 25.66], [1.37, 5.58, 44.44], [3.43, 3.52, 44.52], [3.43, 3.52, 41.71], [1.36, 5.58, 41.68], [1.36, 5.58, 38.88], [3.43, 3.52, 38.88], [3.43, 3.52, 36.06], [1.36, 5.58, 36.06], [1.36, 5.58, 33.24], [3.43, 3.52, 33.24], [3.44, 3.52, 30.44], [1.36, 5.57, 30.39], [1.38, 5.54, 27.39], [3.5, 3.57, 27.68], [1.37, 1.45, 44.44], [-0.7, 3.52, 44.52], [-0.7, 3.52, 41.71], [1.36, 1.45, 41.68], [1.36, 1.45, 38.88], [-0.7, 3.52, 38.88], [-0.7, 3.52, 36.06], [1.36, 1.45, 36.06], [1.36, 1.45, 33.24], [-0.7, 3.52, 33.24], [-0.7, 3.52, 30.5], [1.38, 1.47, 30.39], [1.39, 1.48, 27.42], [-0.78, 3.47, 27.8]], "largest_force_eV_per_A": 0.046}, "notes_on_the_results": {"warnings": ["UO₃'s bare levels, and so the dipole, are those of its partly filled plane, and may be far from a real surface's. So may the line-up, where the crystals hardly bond.", "The joined cell has rearranged, moving an atom of O in UO₃ by 2.4 Å, and another search could end elsewhere."]}, "run_times": ["structure search with the learned potential PET-MAD and D3 (68 atoms): 150 s on 16 vCPUs (AMD EPYC).", "r²SCAN+rVV10 potentials and edges of a bulk crystal in our DFT code (4 atoms): 8 s on 16 vCPUs (AMD EPYC).", "HSE06 band edges of a bulk crystal in our DFT code (4 atoms): 14 s on 16 vCPUs (AMD EPYC).", "r²SCAN+rVV10 potentials and edges of a bulk crystal in our DFT code (2 atoms): 4 s on 16 vCPUs (AMD EPYC).", "HSE06 band edges of a bulk crystal in our DFT code (2 atoms): 10 s on 16 vCPUs (Intel Xeon).", "r²SCAN+rVV10 relaxation of a slab in our DFT code, 4 runs (40 to 68 atoms): 387 to 3,832 s each on 16 vCPUs (AMD EPYC).", "r²SCAN+rVV10 single point of a slab in our DFT code, 2 runs (40 to 68 atoms): 149 to 541 s each on 16 vCPUs (AMD EPYC, Intel Xeon).", "r²SCAN+rVV10 relaxation of a slab in our DFT code (28 atoms): 17 s on 16 vCPUs (AMD EPYC).", "r²SCAN+rVV10 single point of a slab in our DFT code (28 atoms): 26 s on 16 vCPUs (AMD EPYC)."]}